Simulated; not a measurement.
{"formula": "K2AgNbTe4", "space_group": "Fddd", "property": "orbital make-up of the electronic states", "method": {"name": "r²SCAN+rVV10, with Löwdin's projections of the states", "program": "our DFT code", "known_error": "In our tests on 61 crystals, our DFT code and VASP agreed within 0.05 eV on a centre and 1 point on a share nine times in ten, but another choice of orbitals often changes a share by 10 to 60% of itself, and typically moves a centre by 0.1 eV, or by 0.3 for an early metal's d and 0.7 for a metal's p."}, "notes": ["Our DFT code projects the states on free atoms' orbitals, made orthogonal by Löwdin's method, and our own script averages over energy, so counts and shares are approximate.", "A shell's centre is the mean energy of the middle 80% of its filled states, over all its element's atoms, and its marks are the means around their 10% and 90% points. Its count includes its share of the bonds, so a formally empty shell has one too.", "Energies are from the valence-band top, and states are counted down to −12 eV, or −17 for K 3p, Nb 4d, Te 5s and Te 5p. A shell may have gaps between its marks, so its centre is a mean and needn't be a level. Weight in a distant band can pull a mark far out, and the centre too.", "The shares of the highest filled and the lowest empty state are means over any states that are degenerate with them. Those within 0.3 eV can differ, since a flatter band nearby can outweigh that state.", "The rest of the states lies in shells that aren't named, such as most elements' outer s, or in no orbital, as between the atoms. Most metals' empty p shells aren't projected on, so their neighbours' counts and shares take in part of that weight.", "These states are calculated without spin–orbit coupling, which would split Te 5p.", "The remaining notes are on the crystal's structure and ground state.", "r²SCAN+rVV10 puts Cu's and Ag's filled d levels too high, so such a compound's gap is typically 0.6 to 1.1 eV too narrow, and can close."], "values": {"filled_shells": {"K 3p": {"electrons_per_atom": 6.0, "centre_eV": -14.09, "lower_mark_eV": -14.1, "upper_mark_eV": -14.0}, "Ag 4d": {"electrons_per_atom": 9.8, "centre_eV": -4.16, "lower_mark_eV": -4.5, "upper_mark_eV": -2.5}, "Nb 4d": {"electrons_per_atom": 4.2, "centre_eV": -2.18, "lower_mark_eV": null, "upper_mark_eV": -1.2}, "Te 5s": {"electrons_per_atom": 1.8, "centre_eV": -10.49, "lower_mark_eV": -10.9, "upper_mark_eV": -8.2}, "Te 5p": {"electrons_per_atom": 4.6, "centre_eV": -1.89, "lower_mark_eV": -3.7, "upper_mark_eV": -0.4}}, "shares_within_0.3_eV_of_the_valence_band_top_percent": {"Te 5p": 89, "Ag 4d": 5, "Nb 4d": 3, "Te 5s": 1, "the rest": 3}, "shares_within_0.3_eV_of_the_conduction_band_bottom_percent": {"Nb 4d": 61, "Te 5p": 27, "Ag 4d": 1, "Te 5s": 1, "the rest": 10}, "shares_of_the_highest_filled_state_percent": {"Te 5p": 87, "Ag 4d": 7, "Nb 4d": 3, "Te 5s": 1, "the rest": 2}, "shares_of_the_lowest_empty_state_percent": {"Nb 4d": 69, "Te 5p": 22, "the rest": 8}}, "structure": {"origin_choice": 2, "cell": {"a": 6.331, "b": 14.253, "c": 25.254}, "sites": [["K", "16g", 0.125, 0.125, 0.4421], ["Ag", "8a", 0.125, 0.125, 0.125], ["Nb", "8b", 0.125, 0.125, 0.625], ["Te", "32h", 0.1036, 0.2657, 0.9361]], "relaxed_in": "r²SCAN+rVV10", "starting_structure": "a guess, made by putting other elements into another crystal's structure, and relaxing or resizing it with learned potentials"}, "ground_state": {"method": "r²SCAN+rVV10", "program": "our DFT code", "energy_above_hull_meV_per_atom": 7, "magnetic_order": "none"}, "notes_on_the_results": {"notes": ["Part of Nb 4d lies far down, among the s bands, which pull its lower mark down to −5.9 eV, so that isn't given as a value.", "The highest energy at which K 3p holds most of the states is −14.02 eV, and the next band begins 2.80 eV above that."]}, "run_times": {"this_property": ["Our DFT code, r²SCAN+rVV10 single point with density of states (16 atoms, 5×5×5 k-mesh, 10×10×10 k-mesh for the density of states): 83 s on 16 vCPUs (Intel Xeon)."]}}